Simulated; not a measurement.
{"material": "Fm-3m PbTe(111) on P-3m1 PtS₂(0001)", "family": "junctions of semiconductors and insulators", "design": {"substrate": "PtS2", "film": "PbTe", "fit": 1}, "method": "One abrupt interface between two stoichiometric slabs in vacuum, at 0 K, with the film strained to the substrate. Indices are on the axes of each space group's standard setting. Each crystal was relaxed beforehand in r²SCAN+rVV10 in VASP. The learned potential PET-MAD ranked its faces and endings, and with D3 chose the arrangement, and but for magnetic metals and some other magnets set the film's thinning and inner displacements and each slab's far face, which DFT holds as they are. r²SCAN+rVV10 in our DFT code (PAW, 480 eV, dipole correction) relaxed up to 6 Å on each side of the interface, and the same atoms of each slab alone, for up to three pairs of endings. The values are those of the pair with the highest work of separation less the cost of its two cuts, which is the potential's less what the bare slabs gain in DFT. Band edges are those of the unstrained bulk crystals in HSE06, plus any spin–orbit shift, lined up by the atoms' potentials in each slab's middle, and followed to the interface along any field there. The spin–orbit shifts of PbTe are HSE06's own, on that build. They're how far the whole zone's edges move, against the mean potential, when the coupling is turned on. The spin–orbit shifts of PtS₂ are from r²SCAN in VASP.", "check_against_measurements": {"summary": "The valence offsets were compared with published measurements on 103 pairs, whatever face was measured, and the conduction offsets on 40, many of them derived from measured gaps. They were 0.91 and 0.93 eV off (root mean square). Half of the valence offsets were within 0.38 eV, but 19 missed by over 1 eV, and the worst by 3.9 eV. Sorted afterwards, those with a face that is said to be made neutral by a partly filled plane, or with a warning of a field, did no better than predicting no change, and those with a gap of over 6 eV were about 1.2 eV off. The work and the dipole are unchecked. About a fifth of the library was added after this comparison: most of its magnets, ordered alloys and semimetals, every crystal of over 24 atoms, and those with Pr, Nd or a noble gas.", "properties": {"valence offset": {"bar": "missed, with a mean error in a change of 0.92 eV, against a bar of 0.35 and 1.76 for predicting no change", "least_change_taken_as_resolved": "0.95 eV"}, "conduction offset": {"bar": "missed, with a mean error in a change of 0.70 eV, against a bar of 0.35 and 1.42 for predicting no change", "least_change_taken_as_resolved": "0.95 eV"}}}, "known_limit": "Our DFT code often warns that a k-mesh, which is shifted off Γ, lacks the crystal's symmetry. For 107 bulk crystals with that warning, the HSE06 gaps were within 0.1 eV of VASP's. Its effect on the slabs is untested.", "warnings": ["Nothing tests how far the two crystals would react in time, or whether this interface could be grown. Other faces, endings or oxygen contents can give very different values."], "caution": "Some of these results are doubtful; see the notes after them.", "substrate": {"formula": "PtS2", "space_group": "P-3m1", "lattice_lengths_A": [3.556, 3.556, 5.094], "face": "(0001)", "cells_in_the_ending": 1, "outer_planes_before_relaxing": "S, Pt at 1.2 Å, S at 2.5 Å", "on_the_relaxed_bare_face": "each element's outermost atom lies at a depth of 0.0 Å for S and 1.2 Å for Pt", "hse06_gap_eV": 1.2, "r2scan_rvv10_gap_without_spin_orbit_coupling_eV": 0.73, "spin_orbit_coupling_included": true, "bare_ionisation_energy_eV": 5.98, "bare_electron_affinity_eV": 4.78}, "film": {"formula": "PbTe", "space_group": "Fm-3m", "lattice_lengths_A": [6.508, 6.508, 6.508], "face": "(111)", "cells_in_the_ending": 2, "outer_planes_before_relaxing": "Pb, Te₂ at 1.9 Å", "on_the_relaxed_bare_face": "each element's outermost atom lies at a depth of 0.0 Å for Pb and 1.4 Å for Te", "note": "The lattice lengths are the unstrained crystal's, and the bare levels the strained film's.", "hse06_gap_eV": 0.2, "r2scan_rvv10_gap_without_spin_orbit_coupling_eV": 1.03, "spin_orbit_coupling_included": true, "bare_ionisation_energy_eV": 4.35, "bare_electron_affinity_eV": 4.15}, "fit": "4 cells of PbTe(111) on 7 of PtS₂(0001), with [1-10] along [5-4-10], in 76.7 Å² and 153 atoms; the film is strained by +2.2% and +2.2% in the plane and −2.9% along its normal", "values": {"valence_offset_eV": 0.97, "conduction_offset_eV": -0.03, "work_of_separation_J_per_m2": 0.32, "shortest_distance_across_A": 3.07, "interface_dipole_eV": -0.66, "alignment": "between types I and II, as the two conduction edges are nearly level"}, "standard_errors": {"valence_offset_eV": 0.2, "conduction_offset_eV": 0.2, "interface_dipole_eV": 0.2}, "definitions": {"valence_offset_eV": "The film's valence edge less the substrate's.", "conduction_offset_eV": "The film's conduction edge less the substrate's.", "work_of_separation_J_per_m2": "The energy to part the interface into two relaxed slabs, with the film still strained.", "shortest_distance_across_A": "The shortest distance between an atom of the substrate and one of the film.", "interface_dipole_eV": "How far joining raises the film's levels against the substrate's, from where a common vacuum level puts them.", "standard_errors": "Rough allowances for tied endings, a field in a slab, charge in r²SCAN's bands or a semimetal's gap on the k-mesh. They aren't statistical, and leave out the method's own error."}, "search": ["the learned potential PET-MAD, with D3's dispersion, relaxed 32 placings, and has a work of separation of 0.45 J/m² for this one", "PtS₂ ends, before relaxing and in one cell of its face, in S, Pt at 1.2 Å, S at 2.5 Å", "PbTe(111) is made neutral by a partly filled outer plane, and ends, before relaxing and in 2 cells of its face, in Pb, Te₂ at 1.9 Å"], "other_endings": [], "bonding": "shortest distance across 3.07 Å (Pb–S, the film's atom first); contacts within 1.17 times their covalent radii and 0.7 Å of both atoms' shortest: none", "structure": {"cell_A": [[-1.778, 9.239, 0.0], [-7.112, -6.159, 0.0], [0.0, 0.0, 60.48]], "symbols": "S Pt S S Pt S S Pt S S Pt S S Pt S S Pt S S Pt S S Pt S S Pt S S Pt S S Pt S S Pt S S Pt S S Pt S S Pt S S Pt S S Pt S S Pt S S Pt S S Pt S S Pt S S Pt S S Pt S S Pt S S Pt S S Pt S S Pt S S Pt S S Pt S S Pt S S Pt S S Pt S S Pt S S Pt S S Pt S Pb Te Te Pb Pb Te Te Pb Pb Te Te Pb Pb Te Te Pb Pb Te Te Pb Pb Te Te Pb Pb Te Te Pb Pb Te Te Pb Pb Te Te Pb Pb Te Te Pb Pb Te Te Pb Pb Te Te Pb", "substrate_atoms": 105, "positions_from_the_learned_potential_A": [[-3.56, -2.06, 6.92], [-5.34, -3.09, 8.16], [-5.34, -1.03, 9.37], [-3.56, -2.05, 12.0], [-5.33, -3.08, 13.23], [-5.33, -1.03, 14.45], [-3.56, -2.05, 17.1], [-5.33, -3.08, 18.32], [-5.33, -1.03, 19.55], [-3.56, -2.05, 22.19], [-5.33, -3.08, 23.42], [-5.33, -1.03, 24.64], [-3.56, -2.06, 27.32], [-5.32, -3.09, 28.56], [-5.33, -1.01, 29.76], [-5.34, 1.02, 6.92], [-7.12, -0.01, 8.16], [-7.12, 2.05, 9.37], [-5.33, 1.03, 12.0], [-7.11, -0.0, 13.23], [-7.11, 2.05, 14.45], [-5.33, 1.03, 17.1], [-7.11, -0.0, 18.32], [-7.11, 2.05, 19.55], [-5.33, 1.03, 22.19], [-7.11, -0.0, 23.42], [-7.11, 2.05, 24.64], [-5.34, 1.03, 27.3], [-7.11, -0.0, 28.54], [-7.12, 2.05, 29.77], [-1.78, 1.02, 6.92], [-3.56, -0.01, 8.16], [-3.56, 2.05, 9.37], [-1.78, 1.03, 12.0], [-3.56, -0.0, 13.23], [-3.56, 2.05, 14.45], [-1.78, 1.03, 17.1], [-3.56, -0.0, 18.32], [-3.56, 2.05, 19.55], [-1.78, 1.03, 22.19], [-3.56, -0.0, 23.42], [-3.56, 2.05, 24.64], [-1.77, 1.04, 27.3], [-3.56, 0.01, 28.52], [-3.55, 2.06, 29.75], [-3.56, 4.1, 6.92], [-5.34, 3.07, 8.16], [-5.34, 5.13, 9.37], [-3.56, 4.11, 12.0], [-5.33, 3.08, 13.23], [-5.33, 5.13, 14.45], [-3.56, 4.11, 17.1], [-5.33, 3.08, 18.32], [-5.33, 5.13, 19.55], [-3.56, 4.11, 22.19], [-5.33, 3.08, 23.42], [-5.33, 5.13, 24.64], [-3.55, 4.11, 27.33], [-5.33, 3.09, 28.54], [-5.33, 5.13, 29.8], [-7.12, 4.1, 6.92], [-1.78, 9.23, 8.16], [-7.12, -4.11, 9.37], [-7.11, 4.11, 12.0], [0.0, 0.0, 13.23], [-7.11, -4.11, 14.45], [-7.11, 4.11, 17.1], [0.0, 0.0, 18.32], [-7.11, -4.11, 19.55], [-7.11, 4.11, 22.19], [0.0, 0.0, 23.42], [-7.11, -4.11, 24.64], [-7.11, 4.11, 27.33], [-0.0, 0.0, 28.53], [-7.11, -4.11, 29.79], [-7.12, -2.06, 6.92], [-1.78, 3.07, 8.16], [-1.78, 5.13, 9.37], [-7.11, -2.05, 12.0], [-1.78, 3.08, 13.23], [-1.78, 5.13, 14.45], [-7.11, -2.05, 17.1], [-1.78, 3.08, 18.32], [-1.78, 5.13, 19.55], [-7.11, -2.05, 22.19], [-1.78, 3.08, 23.42], [-1.78, 5.13, 24.64], [-7.1, -2.05, 27.33], [-1.76, 3.09, 28.54], [-1.77, 5.14, 29.79], [-1.78, 7.18, 6.92], [-3.56, 6.15, 8.16], [-1.78, -1.03, 9.37], [-1.78, 7.19, 12.0], [-3.56, 6.16, 13.23], [-1.78, -1.03, 14.45], [-1.78, 7.19, 17.1], [-3.56, 6.16, 18.32], [-1.78, -1.03, 19.55], [-1.78, 7.19, 22.19], [-3.56, 6.16, 23.42], [-1.78, -1.03, 24.64], [-1.78, 7.18, 27.31], [-3.55, 6.15, 28.55], [-1.79, -1.02, 29.74], [-5.67, 5.75, 53.56], [-6.56, -4.02, 52.11], [-3.05, -1.06, 52.1], [-3.0, 6.27, 50.38], [-6.56, 3.17, 50.08], [-5.69, 5.68, 48.39], [-2.14, 8.76, 48.39], [-3.03, -0.99, 46.56], [-6.58, -4.07, 46.56], [-3.03, 6.19, 44.74], [-6.58, 3.11, 44.74], [-2.14, 8.76, 42.92], [-1.25, 4.14, 42.92], [-3.03, -0.99, 41.09], [-6.58, -4.07, 41.09], [-2.14, 1.57, 39.27], [-3.03, 6.19, 39.27], [-2.13, 8.79, 37.53], [-1.24, 4.11, 37.5], [-6.6, -4.06, 35.67], [-3.05, -1.06, 35.45], [-2.19, 1.53, 33.78], [-3.01, 6.23, 33.79], [-2.11, 8.73, 32.33], [-1.23, 4.21, 53.56], [-3.9, 3.68, 52.11], [-7.49, 0.48, 52.1], [-5.67, -1.43, 50.38], [-2.12, 1.63, 50.08], [-1.25, 4.14, 48.39], [-4.8, 1.06, 48.39], [-7.47, 0.55, 46.56], [-3.91, 3.63, 46.56], [-5.69, -1.51, 44.74], [-2.14, 1.57, 44.74], [-4.8, 1.06, 42.92], [-5.69, 5.68, 42.92], [-7.47, 0.55, 41.09], [-3.91, 3.63, 41.09], [-6.58, 3.11, 39.27], [-5.69, -1.51, 39.27], [-4.78, 1.12, 37.52], [-5.71, 5.64, 37.47], [-3.92, 3.62, 35.67], [-7.5, 0.49, 35.48], [-6.54, 3.11, 33.88], [-5.73, -1.53, 33.86], [-4.91, 0.98, 32.34]], "relaxed_positions_A": [[-3.56, -2.06, 6.92], [-5.34, -3.09, 8.16], [-5.34, -1.03, 9.37], [-3.56, -2.05, 12.0], [-5.33, -3.08, 13.23], [-5.33, -1.03, 14.45], [-3.56, -2.05, 17.1], [-5.33, -3.08, 18.32], [-5.33, -1.03, 19.55], [-3.56, -2.05, 22.19], [-5.33, -3.08, 23.42], [-5.33, -1.03, 24.64], [-3.55, -2.06, 27.32], [-5.33, -3.09, 28.55], [-5.33, -1.02, 29.78], [-5.34, 1.02, 6.92], [-7.12, -0.01, 8.16], [-7.12, 2.05, 9.37], [-5.33, 1.03, 12.0], [-7.11, 0.0, 13.23], [-7.11, 2.05, 14.45], [-5.33, 1.03, 17.1], [-7.11, 0.0, 18.32], [-7.11, 2.05, 19.55], [-5.33, 1.03, 22.19], [-7.11, 0.0, 23.42], [-7.11, 2.05, 24.64], [-5.35, 1.03, 27.31], [-7.11, -0.0, 28.54], [-7.12, 2.05, 29.79], [-1.78, 1.02, 6.92], [-3.56, -0.01, 8.16], [-3.56, 2.05, 9.37], [-1.78, 1.03, 12.0], [-3.56, 0.0, 13.23], [-3.56, 2.05, 14.45], [-1.78, 1.03, 17.1], [-3.56, 0.0, 18.32], [-3.56, 2.05, 19.55], [-1.78, 1.03, 22.19], [-3.56, 0.0, 23.42], [-3.56, 2.05, 24.64], [-1.78, 1.03, 27.31], [-3.56, 0.01, 28.52], [-3.55, 2.06, 29.77], [-3.56, 4.1, 6.92], [-5.34, 3.07, 8.16], [-5.34, 5.13, 9.37], [-3.56, 4.11, 12.0], [-5.33, 3.08, 13.23], [-5.33, 5.13, 14.45], [-3.56, 4.11, 17.1], [-5.33, 3.08, 18.32], [-5.33, 5.13, 19.55], [-3.56, 4.11, 22.19], [-5.33, 3.08, 23.42], [-5.33, 5.13, 24.64], [-3.55, 4.1, 27.33], [-5.33, 3.08, 28.55], [-5.33, 5.13, 29.8], [-7.12, 4.1, 6.92], [-1.78, 9.23, 8.16], [-7.12, -4.11, 9.37], [-7.11, 4.11, 12.0], [0.0, 0.0, 13.23], [-7.11, -4.11, 14.45], [-7.11, 4.11, 17.1], [0.0, 0.0, 18.32], [-7.11, -4.11, 19.55], [-7.11, 4.11, 22.19], [0.0, 0.0, 23.42], [-7.11, -4.11, 24.64], [-7.11, 4.1, 27.33], [-0.0, -0.0, 28.53], [-7.11, -4.11, 29.78], [-7.12, -2.06, 6.92], [-1.78, 3.07, 8.16], [-1.78, 5.13, 9.37], [-7.11, -2.05, 12.0], [-1.78, 3.08, 13.23], [-1.78, 5.13, 14.45], [-7.11, -2.05, 17.1], [-1.78, 3.08, 18.32], [-1.78, 5.13, 19.55], [-7.11, -2.05, 22.19], [-1.78, 3.08, 23.42], [-1.78, 5.13, 24.64], [-7.09, -2.05, 27.32], [-1.77, 3.08, 28.53], [-1.77, 5.13, 29.79], [-1.78, 7.18, 6.92], [-3.56, 6.15, 8.16], [-1.78, -1.03, 9.37], [-1.78, 7.19, 12.0], [-3.56, 6.16, 13.23], [-1.78, -1.03, 14.45], [-1.78, 7.19, 17.1], [-3.56, 6.16, 18.32], [-1.78, -1.03, 19.55], [-1.78, 7.19, 22.19], [-3.56, 6.16, 23.42], [-1.78, -1.03, 24.64], [-1.78, 7.18, 27.32], [-3.56, 6.15, 28.55], [-1.79, -1.03, 29.76], [-5.67, 5.76, 53.53], [-6.57, -4.02, 52.08], [-3.05, -1.06, 52.07], [-3.0, 6.27, 50.35], [-6.57, 3.17, 50.04], [-5.7, 5.68, 48.35], [-2.14, 8.76, 48.35], [-3.03, -0.99, 46.53], [-6.59, -4.07, 46.53], [-3.03, 6.2, 44.71], [-6.59, 3.12, 44.71], [-2.14, 8.76, 42.88], [-1.25, 4.14, 42.88], [-3.03, -0.99, 41.06], [-6.59, -4.07, 41.06], [-2.14, 1.58, 39.24], [-3.03, 6.2, 39.24], [-2.14, 8.8, 37.44], [-1.24, 4.12, 37.42], [-6.6, -4.09, 35.73], [-3.06, -1.07, 35.43], [-2.2, 1.57, 33.69], [-3.02, 6.22, 33.72], [-2.11, 8.73, 32.41], [-1.23, 4.22, 53.53], [-3.9, 3.68, 52.08], [-7.5, 0.48, 52.07], [-5.67, -1.43, 50.35], [-2.12, 1.63, 50.04], [-1.25, 4.14, 48.35], [-4.81, 1.06, 48.35], [-7.47, 0.55, 46.53], [-3.92, 3.63, 46.53], [-5.7, -1.5, 44.71], [-2.14, 1.58, 44.71], [-4.81, 1.06, 42.88], [-5.7, 5.68, 42.88], [-7.47, 0.55, 41.06], [-3.92, 3.63, 41.06], [-6.59, 3.12, 39.24], [-5.7, -1.5, 39.24], [-4.78, 1.11, 37.44], [-5.72, 5.66, 37.4], [-3.93, 3.59, 35.72], [-7.51, 0.47, 35.47], [-6.52, 3.15, 33.79], [-5.73, -1.54, 33.78], [-4.92, 0.96, 32.38]], "largest_force_eV_per_A": 0.016}, "notes_on_the_results": {"warnings": ["PbTe's bare levels, and so the dipole, are those of its partly filled plane, and may be far from a real surface's. So may the line-up, where the crystals hardly bond.", "Spin–orbit coupling may close or invert PbTe's gap, so its edges may be out by a few tenths of an eV.", "In r²SCAN's narrower gaps the two crystals' bands overlap, so charge that passes between them may make the offsets too small.", "The comparison with measurements had no search of the whole zone, and took every spin–orbit shift from r²SCAN, so it doesn't test how the edges of PbTe are found here."]}, "run_times": ["structure search with the learned potential PET-MAD and D3 (153 atoms): 243 s on 16 vCPUs (AMD EPYC).", "r²SCAN+rVV10 potentials and edges of a bulk crystal in our DFT code, 2 runs (2 to 3 atoms): 4 to 8 s each on 16 vCPUs (AMD EPYC, Intel Xeon).", "HSE06 band edges of a bulk crystal in our DFT code, 2 runs (2 to 3 atoms): 6 to 7 s each on 16 vCPUs (AMD EPYC, Intel Xeon).", "r²SCAN+rVV10 relaxation of a slab in our DFT code, 3 runs (48 to 153 atoms): 39 to 362 s each on 16 vCPUs (AMD EPYC, Intel Xeon).", "r²SCAN+rVV10 single point of a slab in our DFT code (153 atoms): 167 s on 60 vCPUs (AMD EPYC).", "r²SCAN+rVV10 single point of a slab in our DFT code, 2 runs (48 to 105 atoms): 52 to 104 s each on 16 vCPUs (AMD EPYC).", "HSE06 band edges of PtS₂, at listed points and over the zone, in our DFT code (3 atoms): 11 s on 16 vCPUs (AMD EPYC).", "HSE06 band edges of PbTe, at listed points and over the zone, in our DFT code (2 atoms): 8 s on 16 vCPUs (AMD EPYC).", "HSE06 band edges of PbTe over the zone, without and with spin–orbit coupling, each started from r²SCAN, in our DFT code (2 atoms): 23 s on 16 vCPUs (Intel Xeon)."]}